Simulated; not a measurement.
{"series": "Adsorption of Si2H6 on bixbyite In₂O₃(111)", "what_changes": "how the surface is ended", "about": "These values are gathered from the members' own records, and the series may have further members that aren't given here. A pair of members is compared in the methods that have both. The methods disagree on it if two put it in opposite orders, each by more than any stated margin, and it's otherwise too close to tell if one is within that margin. Signs are counted likewise. A percentage is null where the mean size is within the margin. Agreement between methods doesn't show that they're right.", "quantities": [{"quantity": "adsorption energy, in eV", "methods_and_checks": ["Plane-wave PAW DFT, with one adsorbate in a periodic slab's cell. A learned potential proposed the poses, r²SCAN+rVV10 relaxed the best, and the other functionals took its lowest structure, which they relaxed again on metals and left as it was elsewhere, so another form may be lower in them. Each value is for the lowest structure found in which the adsorbate stays whole, counted from the clean slab and the free adsorbate, and is negative for binding. A member that reacted in every start, or in effect in its lowest structure, is missing. Reactions weren't searched for and no barrier was calculated, so a member with no remark on a lower product may be only metastable too. Members can also differ in their cell, as each one's coverage shows, and unlike surfaces in their slab's thickness and in how fully they're ended."], "members": [{"member": "bare bixbyite In₂O₃(111)", "note": "0.6 per nm²; H partly bonded to the surface's In at 2.37 Å; the search also met a lower product of a reaction, at -3.68 eV in r²SCAN+rVV10; that product may have a partly filled band, so its energy may depend more than usual on the coverage; its class is unchecked against measurements; its own record has a doubt", "r²SCAN+rVV10": -0.71, "rev-vdW-DF2": -0.56, "RPBE-D3": -0.49, "HSE06-D3": -0.81, "ωB97M-V": -0.74}, {"member": "fluorinated bixbyite In₂O₃(111), with 3.4 bridging F per nm²", "note": "0.6 per nm²; Si bonded to the surface's F at 1.81 Å, with 1 In–F bond of the slab opened; the search also met a lower product of a reaction, at -2.45 eV in r²SCAN+rVV10; that product may have a partly filled band, so its energy may depend more than usual on the coverage; its class is unchecked against measurements; its own record has a doubt", "r²SCAN+rVV10": -0.78, "rev-vdW-DF2": -0.53, "RPBE-D3": -0.28, "HSE06-D3": -0.91, "ωB97M-V": -0.65}, {"member": "hydroxylated bixbyite In₂O₃(111), with 3.4 bridging OH per nm²", "note": "0.6 per nm²; Si bonded to the surface's O at 1.84 Å, with 1 In–O bond of the slab opened; the search also met a lower product of a reaction, at -2.31 eV in r²SCAN+rVV10; that product may have a partly filled band, so its energy may depend more than usual on the coverage; its class is unchecked against measurements; its own record has a doubt", "r²SCAN+rVV10": -0.79, "rev-vdW-DF2": -0.53, "RPBE-D3": -0.33, "HSE06-D3": -0.94, "ωB97M-V": -0.68}], "agreement": {"margin": 0.05, "all methods": {"on_each_member's_sign": {"agree": 3, "disagree": 0}, "on_each_pair's_order": {"agree": 0, "disagree": 2, "too_close_to_tell": 1}}, "rev-vdW-DF2 against r²SCAN+rVV10": {"on_each_member's_sign": {"agree": 3, "disagree": 0}, "on_each_pair's_order": {"agree": 0, "disagree": 0, "too_close_to_tell": 3}, "mean_difference": 0.22, "mean_absolute_difference_as_percent_of_the_mean_size": 28.9, "mean_absolute_difference_in_changes_between_members_as_percent_of_their_mean_size": 137.5}, "RPBE-D3 against r²SCAN+rVV10": {"on_each_member's_sign": {"agree": 3, "disagree": 0}, "on_each_pair's_order": {"agree": 0, "disagree": 2, "too_close_to_tell": 1}, "mean_difference": 0.393, "mean_absolute_difference_as_percent_of_the_mean_size": 51.8, "mean_absolute_difference_in_changes_between_members_as_percent_of_their_mean_size": 350.0}, "HSE06-D3 against r²SCAN+rVV10": {"on_each_member's_sign": {"agree": 3, "disagree": 0}, "on_each_pair's_order": {"agree": 2, "disagree": 0, "too_close_to_tell": 1}, "mean_difference": -0.127, "mean_absolute_difference_as_percent_of_the_mean_size": 16.7, "mean_absolute_difference_in_changes_between_members_as_percent_of_their_mean_size": 62.5}, "ωB97M-V against r²SCAN+rVV10": {"on_each_member's_sign": {"agree": 3, "disagree": 0}, "on_each_pair's_order": {"agree": 0, "disagree": 2, "too_close_to_tell": 1}, "mean_difference": 0.07, "mean_absolute_difference_as_percent_of_the_mean_size": 11.8, "mean_absolute_difference_in_changes_between_members_as_percent_of_their_mean_size": 200.0}}}]}